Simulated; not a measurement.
{"material": "Fm-3m RbCl(100) on Pbam Pb₃O₄(100)", "family": "junctions of semiconductors and insulators", "design": {"substrate": "Pb3O4", "film": "RbCl", "fit": 1}, "method": "One abrupt interface between two stoichiometric slabs in vacuum, at 0 K, with the film strained to the substrate. Indices are on the axes of each space group's standard setting. Each crystal was relaxed beforehand in r²SCAN+rVV10 in VASP. The learned potential PET-MAD ranked its faces and endings, and with D3 chose the arrangement, and but for magnetic metals and some other magnets set the film's thinning and inner displacements and each slab's far face, which DFT holds as they are. r²SCAN+rVV10 in our DFT code (PAW, 480 eV, dipole correction) relaxed up to 6 Å on each side of the interface, and the same atoms of each slab alone, for up to three pairs of endings. The values are those of the pair with the highest work of separation less the cost of its two cuts, which is the potential's less what the bare slabs gain in DFT. Band edges are those of the unstrained bulk crystals in HSE06, plus any spin–orbit shift from r²SCAN in VASP, lined up by the atoms' potentials in each slab's middle, and followed to the interface along any field there.", "check_against_measurements": {"summary": "The valence offsets were compared with published measurements on 103 pairs, whatever face was measured, and the conduction offsets on 40, many of them derived from measured gaps. They were 0.91 and 0.93 eV off (root mean square). Half of the valence offsets were within 0.38 eV, but 19 missed by over 1 eV, and the worst by 3.9 eV. Sorted afterwards, those with a face that is said to be made neutral by a partly filled plane, or with a warning of a field, did no better than predicting no change, and those with a gap of over 6 eV were about 1.2 eV off. The work and the dipole are unchecked. About a fifth of the library was added after this comparison: most of its magnets, ordered alloys and semimetals, every crystal of over 24 atoms, and those with Pr, Nd or a noble gas.", "properties": {"valence offset": {"bar": "missed, with a mean error in a change of 0.92 eV, against a bar of 0.35 and 1.76 for predicting no change", "least_change_taken_as_resolved": "0.95 eV"}, "conduction offset": {"bar": "missed, with a mean error in a change of 0.70 eV, against a bar of 0.35 and 1.42 for predicting no change", "least_change_taken_as_resolved": "0.95 eV"}}}, "known_limit": "Our DFT code often warns that a k-mesh, which is shifted off Γ, lacks the crystal's symmetry. For 107 bulk crystals with that warning, the HSE06 gaps were within 0.1 eV of VASP's. Its effect on the slabs is untested.", "warnings": ["Nothing tests how far the two crystals would react in time, or whether this interface could be grown. Other faces, endings or oxygen contents can give very different values."], "substrate": {"formula": "Pb3O4", "space_group": "Pbam", "lattice_lengths_A": [6.808, 9.883, 3.439], "face": "(100)", "cells_in_the_ending": 1, "outer_planes_before_relaxing": "O₂, Pb₃ at 1.1 Å, O₂ at 2.2 Å", "on_the_relaxed_bare_face": "each element's outermost atom lies at a depth of 0.0 Å for O and 0.9 Å for Pb", "hse06_gap_eV": 1.74, "r2scan_rvv10_gap_without_spin_orbit_coupling_eV": 1.23, "spin_orbit_coupling_included": true, "bare_ionisation_energy_eV": 6.45, "bare_electron_affinity_eV": 4.7}, "film": {"formula": "RbCl", "space_group": "Fm-3m", "lattice_lengths_A": [6.553, 6.553, 6.553], "face": "(100)", "cells_in_the_ending": 1, "outer_planes_before_relaxing": "RbCl, RbCl at 3.3 Å", "on_the_relaxed_bare_face": "each element's outermost atom lies at a depth of 0.0 Å for Cl and 0.0 Å for Rb", "note": "The lattice lengths are the unstrained crystal's, and the bare levels the strained film's.", "hse06_gap_eV": 6.29, "r2scan_rvv10_gap_without_spin_orbit_coupling_eV": 5.52, "spin_orbit_coupling_included": true, "bare_ionisation_energy_eV": 7.02, "bare_electron_affinity_eV": 0.73}, "fit": "3 cells of RbCl(100) on 2 of Pb₃O₄(100), with [001] along [001], in 68.0 Å² and 134 atoms; the film is strained by +5.0% and +0.5% in the plane and −0.5% along its normal", "values": {"valence_offset_eV": -1.13, "conduction_offset_eV": 3.42, "work_of_separation_J_per_m2": 0.31, "shortest_distance_across_A": 2.97, "interface_dipole_eV": -0.55, "alignment": "straddling (type I), with the lower conduction edge in Pb₃O₄ and the higher valence edge in Pb₃O₄"}, "standard_errors": {}, "definitions": {"valence_offset_eV": "The film's valence edge less the substrate's.", "conduction_offset_eV": "The film's conduction edge less the substrate's.", "work_of_separation_J_per_m2": "The energy to part the interface into two relaxed slabs, with the film still strained.", "shortest_distance_across_A": "The shortest distance between an atom of the substrate and one of the film.", "interface_dipole_eV": "How far joining raises the film's levels against the substrate's, from where a common vacuum level puts them."}, "search": ["the learned potential PET-MAD, with D3's dispersion, relaxed 32 placings, and has a work of separation of 0.37 J/m² for this one", "Pb₃O₄ ends, before relaxing and in one cell of its face, in O₂, Pb₃ at 1.1 Å, O₂ at 2.2 Å", "RbCl ends, before relaxing and in one cell of its face, in RbCl, RbCl at 3.3 Å"], "other_endings": [], "bonding": "shortest distance across 2.97 Å (Rb–O, the film's atom first); contacts within 1.17 times their covalent radii and 0.7 Å of both atoms' shortest: Rb–O 5.9 per nm² at 2.97–3.18 Å, Rb–Pb 2.9 per nm² at 3.65–3.77 Å", "structure": {"cell_A": [[-6.878, 0.0, 0.0], [-3.439, -9.883, 0.0], [0.0, 0.0, 56.0]], "symbols": "O O Pb Pb Pb O O O O Pb Pb Pb O O O O Pb Pb Pb O O O O Pb Pb Pb O O O O Pb Pb Pb O O O O Pb Pb Pb O O O O Pb Pb Pb O O O O Pb Pb Pb O O O O Pb Pb Pb O O O O Pb Pb Pb O O O O Pb Pb Pb O O O O Pb Pb Pb O O O O Pb Pb Pb O O O O Pb Pb Pb O O Rb Cl Rb Cl Rb Cl Rb Cl Rb Cl Rb Cl Rb Cl Rb Cl Rb Cl Rb Cl Rb Cl Rb Cl Rb Cl Rb Cl Rb Cl Rb Cl Rb Cl Rb Cl", "substrate_atoms": 98, "positions_from_the_learned_potential_A": [[-5.15, -8.88, 7.38], [-6.88, -1.88, 7.41], [-5.16, -6.78, 8.43], [-6.88, -9.83, 8.29], [-5.16, -2.94, 8.39], [-6.88, -7.9, 9.43], [-5.16, -0.9, 9.47], [-5.16, -5.84, 10.67], [-6.88, -3.04, 10.76], [-5.16, -8.05, 11.75], [-6.88, -4.93, 11.79], [-5.16, -1.83, 11.79], [-6.88, -6.85, 12.79], [-5.16, -4.05, 12.88], [-5.16, -8.99, 14.07], [-6.88, -1.91, 14.17], [-5.16, -6.79, 15.13], [-3.44, 0.0, 15.18], [-5.16, -3.09, 15.23], [-6.88, -7.97, 16.19], [-5.16, -0.89, 16.29], [-5.16, -5.83, 17.48], [-6.88, -3.03, 17.57], [-5.16, -8.04, 18.53], [-6.88, -4.94, 18.58], [-5.16, -1.85, 18.64], [-6.88, -6.85, 19.6], [-5.16, -4.05, 19.69], [-5.16, -8.99, 20.88], [-6.88, -1.91, 20.98], [-5.16, -6.79, 21.94], [-3.44, 0.0, 21.99], [-5.16, -3.09, 22.04], [-6.88, -7.97, 23.0], [-5.16, -0.89, 23.1], [-5.16, -5.83, 24.29], [-6.88, -3.03, 24.38], [-5.14, -8.06, 25.41], [-6.88, -4.95, 25.39], [-5.16, -1.82, 25.37], [-6.9, -6.87, 26.4], [-5.16, -4.06, 26.51], [-5.18, -8.98, 27.68], [-6.91, -1.96, 27.77], [-5.26, -6.89, 28.87], [-3.47, -0.07, 28.75], [-5.17, -3.13, 28.71], [-6.96, -8.09, 29.75], [-5.17, -1.01, 29.78], [-8.59, -8.88, 7.38], [-3.44, -1.88, 7.41], [-8.6, -6.78, 8.43], [-3.44, -9.83, 8.29], [-1.72, -2.94, 8.39], [-3.44, -7.9, 9.43], [-1.72, -0.9, 9.47], [-8.6, -5.84, 10.67], [-3.44, -3.04, 10.76], [-8.59, -8.05, 11.75], [-3.44, -4.93, 11.79], [-1.72, -1.83, 11.79], [-3.44, -6.85, 12.79], [-1.72, -4.05, 12.88], [-8.6, -8.99, 14.07], [-3.44, -1.91, 14.17], [-8.6, -6.79, 15.13], [0.0, 0.0, 15.18], [-1.72, -3.09, 15.23], [-3.44, -7.97, 16.19], [-1.72, -0.89, 16.29], [-8.6, -5.83, 17.48], [-3.44, -3.03, 17.57], [-8.6, -8.04, 18.53], [-3.44, -4.94, 18.58], [-1.72, -1.85, 18.64], [-3.44, -6.85, 19.6], [-1.72, -4.05, 19.69], [-8.6, -8.99, 20.88], [-3.44, -1.91, 20.98], [-8.6, -6.79, 21.94], [0.0, 0.0, 21.99], [-1.72, -3.09, 22.04], [-3.44, -7.97, 23.0], [-1.72, -0.89, 23.1], [-8.6, -5.83, 24.29], [-3.44, -3.03, 24.38], [-8.6, -8.04, 25.25], [-3.44, -4.94, 25.4], [-1.71, -1.85, 25.43], [-3.41, -6.85, 26.42], [-1.72, -4.07, 26.52], [-8.64, -9.02, 27.63], [-3.42, -2.01, 27.74], [-8.62, -6.93, 28.59], [-0.01, -0.02, 28.87], [-1.72, -3.07, 28.84], [-3.46, -7.92, 29.72], [-1.73, -0.93, 29.83], [-6.16, -6.03, 48.62], [-2.72, -6.03, 48.62], [-2.71, -6.02, 45.37], [-6.17, -6.03, 45.38], [-6.16, -6.03, 42.1], [-2.72, -6.03, 42.1], [-2.72, -6.03, 38.84], [-6.16, -6.03, 38.84], [-6.14, -6.03, 35.42], [-2.71, -6.03, 35.57], [-2.7, -6.21, 32.25], [-6.07, -5.85, 31.98], [-9.6, -9.32, 48.62], [-6.16, -9.32, 48.62], [-6.15, -9.31, 45.37], [-9.61, -9.32, 45.38], [-9.6, -9.32, 42.1], [-6.16, -9.32, 42.1], [-6.16, -9.32, 38.84], [-9.6, -9.32, 38.84], [-9.6, -9.33, 35.68], [-6.17, -9.32, 35.61], [-6.15, -9.38, 32.28], [-9.65, -9.33, 32.63], [-2.72, -2.73, 48.62], [-6.16, -2.73, 48.62], [-6.15, -2.72, 45.37], [-2.73, -2.73, 45.38], [-2.72, -2.73, 42.1], [-6.16, -2.73, 42.1], [-6.16, -2.73, 38.84], [-2.72, -2.73, 38.84], [-2.74, -2.74, 35.5], [-6.18, -2.76, 35.6], [-6.2, -2.56, 32.3], [-2.81, -2.95, 32.26]], "relaxed_positions_A": [[-5.15, -8.88, 7.38], [-6.88, -1.88, 7.41], [-5.16, -6.78, 8.43], [-6.88, -9.83, 8.29], [-5.16, -2.94, 8.39], [-6.88, -7.9, 9.43], [-5.16, -0.9, 9.47], [-5.16, -5.84, 10.67], [-6.88, -3.04, 10.76], [-5.16, -8.05, 11.75], [-6.88, -4.93, 11.79], [-5.16, -1.83, 11.79], [-6.88, -6.85, 12.79], [-5.16, -4.05, 12.88], [-5.16, -8.99, 14.07], [-6.88, -1.91, 14.17], [-5.16, -6.79, 15.13], [-3.44, 0.0, 15.18], [-5.16, -3.09, 15.23], [-6.88, -7.97, 16.19], [-5.16, -0.89, 16.29], [-5.16, -5.83, 17.48], [-6.88, -3.03, 17.57], [-5.16, -8.04, 18.53], [-6.88, -4.94, 18.58], [-5.16, -1.85, 18.64], [-6.88, -6.85, 19.6], [-5.16, -4.05, 19.69], [-5.16, -8.99, 20.88], [-6.88, -1.91, 20.98], [-5.16, -6.79, 21.94], [-3.44, 0.0, 21.99], [-5.16, -3.09, 22.04], [-6.88, -7.97, 23.0], [-5.16, -0.89, 23.1], [-5.16, -5.83, 24.29], [-6.88, -3.03, 24.38], [-5.15, -8.04, 25.42], [-6.88, -4.95, 25.39], [-5.16, -1.84, 25.39], [-6.9, -6.86, 26.4], [-5.16, -4.04, 26.5], [-5.18, -8.96, 27.69], [-6.91, -1.95, 27.79], [-5.27, -6.87, 28.92], [-3.47, -0.04, 28.72], [-5.18, -3.1, 28.73], [-6.97, -8.08, 29.74], [-5.16, -0.99, 29.77], [-8.59, -8.88, 7.38], [-3.44, -1.88, 7.41], [-8.6, -6.78, 8.43], [-3.44, -9.83, 8.29], [-1.72, -2.94, 8.39], [-3.44, -7.9, 9.43], [-1.72, -0.9, 9.47], [-8.6, -5.84, 10.67], [-3.44, -3.04, 10.76], [-8.59, -8.05, 11.75], [-3.44, -4.93, 11.79], [-1.72, -1.83, 11.79], [-3.44, -6.85, 12.79], [-1.72, -4.05, 12.88], [-8.6, -8.99, 14.07], [-3.44, -1.91, 14.17], [-8.6, -6.79, 15.13], [0.0, 0.0, 15.18], [-1.72, -3.09, 15.23], [-3.44, -7.97, 16.19], [-1.72, -0.89, 16.29], [-8.6, -5.83, 17.48], [-3.44, -3.03, 17.57], [-8.6, -8.04, 18.53], [-3.44, -4.94, 18.58], [-1.72, -1.85, 18.64], [-3.44, -6.85, 19.6], [-1.72, -4.05, 19.69], [-8.6, -8.99, 20.88], [-3.44, -1.91, 20.98], [-8.6, -6.79, 21.94], [0.0, 0.0, 21.99], [-1.72, -3.09, 22.04], [-3.44, -7.97, 23.0], [-1.72, -0.89, 23.1], [-8.6, -5.83, 24.29], [-3.44, -3.03, 24.38], [-8.6, -8.03, 25.24], [-3.44, -4.94, 25.39], [-1.71, -1.87, 25.47], [-3.41, -6.84, 26.41], [-1.72, -4.06, 26.5], [-8.65, -8.99, 27.62], [-3.42, -2.0, 27.75], [-8.63, -6.91, 28.58], [-0.01, -0.0, 28.88], [-1.74, -3.03, 28.91], [-3.46, -7.91, 29.72], [-1.74, -0.9, 29.83], [-6.15, -6.05, 48.59], [-2.71, -6.05, 48.59], [-2.7, -6.04, 45.34], [-6.16, -6.05, 45.35], [-6.15, -6.05, 42.07], [-2.71, -6.05, 42.07], [-2.71, -6.05, 38.81], [-6.15, -6.05, 38.81], [-6.12, -6.06, 35.45], [-2.69, -6.04, 35.53], [-2.67, -6.27, 32.26], [-6.01, -5.86, 31.9], [-9.59, -9.35, 48.59], [-6.15, -9.35, 48.59], [-6.14, -9.34, 45.34], [-9.6, -9.35, 45.35], [-9.59, -9.35, 42.07], [-6.15, -9.35, 42.07], [-6.15, -9.35, 38.81], [-9.59, -9.35, 38.81], [-9.61, -9.35, 35.68], [-6.18, -9.34, 35.57], [-6.2, -9.41, 32.27], [-9.71, -9.38, 32.62], [-2.71, -2.76, 48.59], [-6.15, -2.76, 48.59], [-6.14, -2.75, 45.34], [-2.72, -2.76, 45.35], [-2.71, -2.76, 42.07], [-6.15, -2.76, 42.07], [-6.15, -2.76, 38.81], [-2.71, -2.76, 38.81], [-2.73, -2.76, 35.49], [-6.16, -2.79, 35.56], [-6.16, -2.59, 32.33], [-2.8, -3.0, 32.17]], "largest_force_eV_per_A": 0.073}, "run_times": ["structure search with the learned potential PET-MAD and D3 (134 atoms): 297 s on 16 vCPUs (AMD EPYC).", "r²SCAN+rVV10 potentials and edges of a bulk crystal in our DFT code, 2 runs (2 to 14 atoms): 4 to 8 s each on 16 vCPUs (AMD EPYC).", "HSE06 band edges of a bulk crystal in our DFT code, 2 runs (2 to 14 atoms): 5 to 11 s each on 16 vCPUs (AMD EPYC, Intel Xeon).", "r²SCAN+rVV10 relaxation of a slab in our DFT code, 3 runs (36 to 134 atoms): 36 to 384 s each on 16 vCPUs (Intel Xeon).", "r²SCAN+rVV10 single point of a slab in our DFT code, 3 runs (36 to 134 atoms): 31 to 288 s each on 16 vCPUs (Intel Xeon)."]}